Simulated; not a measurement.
{"series": "Wet etching by H₃O⁺ (hydrolysis), with 1 further water molecule: M(OH)₃–OM(OH)₃", "what_changes": "the element M", "about": "These values are gathered from the members' own records, and the series may have further members that aren't given here. A pair of members is compared in the methods that have both. The methods disagree on it if two put it in opposite orders, each by more than any stated margin, and it's otherwise too close to tell if one is within that margin. Signs are counted likewise. A percentage is null where the mean size is within the margin. Agreement between methods doesn't show that they're right.", "quantities": [{"quantity": "the free-energy barrier at 25 °C, in kJ/mol, as the largest rise from the separate reactants, their complex or an intermediate", "methods_and_checks": ["Each cluster is a free molecule, whose name gives the bond that breaks after a dash, or as atoms 1 and 2 of its SMILES, and one step's rate isn't a film's etch rate. The functionals' values are def2-TZVPD single points by PySCF 2.15.1, in SMD water unless another continuum is named, on B3LYP-D4's structures, which a learned potential proposed, and with B3LYP-D4's vibrations. Any CCSD(T) is Psi4 1.11's DLPNO, with MP2's correction to the basis limit and ωB97M-V's solvation. The separate reactants are the cluster alone, and the etchant with its waters, each at 1 mol/L but for water, which is pure. Every method's barrier is along the path whose top is the lowest found by ωB97M-V, though it may start from a minimum beside that path, and every method's highest free energy is on that same path, which needn't be the lowest by the other methods. These calculations missed their check against measurements. ωB97M-V's barriers are 13 kJ/mol (17%) off on average for molecules in water, and order 49 of 53 clearly different pairs rightly, but its differences are about as far off as the measured ones are large. Against films' etch rates it's 27 kJ/mol (30%) off for Si, Ge and their compounds, and 44 (54%) too low for metals' oxides. It orders only 24 of 35 clear pairs of films rightly, and wrongly makes nitride faster than silica in dilute HF, and Ge slower than Si in H₂O₂.", "The continuum alone hydrates a small ion too weakly, so with few waters the separate reactants lie too high, by tens of kJ/mol where there are none, and the levels above them are too low. The barrier can still be much higher, with so little water to carry a proton or hydrate the group that leaves.", "Water's own path also runs in such a bath, so a barrier above water's doesn't mean that this etchant slows the step.", {"for": ["Sn(OH)₃–OSn(OH)₃", "Ti(OH)₃–OTi(OH)₃", "Zr(OH)₃–OZr(OH)₃", "Hf(OH)₃–OHf(OH)₃"], "about": "A metal starts with at most four neighbours here, fewer than it has in many solids, and so may react far more easily than its film. Its levels include its uptake of water, which is taken to be fast, so they aren't like for like with a nonmetal's. It can take up only the case's own few waters, which it shares with any second metal, so it may still have too few."}], "members": [{"member": "Si(OH)₃–OSi(OH)₃", "note": "Associative.", "ωB97M-V": 83.0, "PBE0-D3(BJ)": 84.9, "r²SCAN-D4": 84.3, "LC-ωPBE-D3(BJ)": 85.9, "CCSD(T)": 87.4, "ωB97M-V in C-PCM": 73.3}, {"member": "Ge(OH)₃–OGe(OH)₃", "note": "Associative.", "ωB97M-V": 50.5, "PBE0-D3(BJ)": 51.5, "r²SCAN-D4": 49.7, "LC-ωPBE-D3(BJ)": 55.0, "ωB97M-V in C-PCM": 49.1}, {"member": "Sn(OH)₃–OSn(OH)₃", "note": "Hydrolysis.", "ωB97M-V": 34.7, "PBE0-D3(BJ)": 32.2, "r²SCAN-D4": 39.5, "LC-ωPBE-D3(BJ)": 35.6, "ωB97M-V in C-PCM": 53.8}, {"member": "Ti(OH)₃–OTi(OH)₃", "note": "Hydrolysis.", "ωB97M-V": 51.7, "PBE0-D3(BJ)": 51.0, "r²SCAN-D4": 58.2, "LC-ωPBE-D3(BJ)": 44.6, "ωB97M-V in C-PCM": 68.2}, {"member": "Zr(OH)₃–OZr(OH)₃", "note": "Hydrolysis. Its record lists a doubt.", "ωB97M-V": 54.7, "PBE0-D3(BJ)": 47.7, "r²SCAN-D4": 51.1, "LC-ωPBE-D3(BJ)": 50.7, "ωB97M-V in C-PCM": 74.9}, {"member": "Hf(OH)₃–OHf(OH)₃", "note": "Hydrolysis.", "ωB97M-V": 60.8, "PBE0-D3(BJ)": 53.7, "r²SCAN-D4": 56.0, "LC-ωPBE-D3(BJ)": 57.1, "ωB97M-V in C-PCM": 81.5}], "agreement": {"margin": 4.0, "all methods": {"on_each_member's_sign": {"agree": 6, "disagree": 0}, "on_each_pair's_order": {"agree": 7, "disagree": 5, "too_close_to_tell": 3}}, "PBE0-D3(BJ) against ωB97M-V": {"on_each_member's_sign": {"agree": 6, "disagree": 0}, "on_each_pair's_order": {"agree": 10, "disagree": 0, "too_close_to_tell": 5}, "mean_difference": -2.4, "mean_absolute_difference_as_percent_of_the_mean_size": 6.0, "mean_absolute_difference_in_changes_between_members_as_percent_of_their_mean_size": 25.7}, "r²SCAN-D4 against ωB97M-V": {"on_each_member's_sign": {"agree": 6, "disagree": 0}, "on_each_pair's_order": {"agree": 11, "disagree": 0, "too_close_to_tell": 4}, "mean_difference": 0.567, "mean_absolute_difference_as_percent_of_the_mean_size": 6.5, "mean_absolute_difference_in_changes_between_members_as_percent_of_their_mean_size": 30.4}, "LC-ωPBE-D3(BJ) against ωB97M-V": {"on_each_member's_sign": {"agree": 6, "disagree": 0}, "on_each_pair's_order": {"agree": 11, "disagree": 1, "too_close_to_tell": 3}, "mean_difference": -1.08, "mean_absolute_difference_as_percent_of_the_mean_size": 6.9, "mean_absolute_difference_in_changes_between_members_as_percent_of_their_mean_size": 30.2}, "ωB97M-V in C-PCM against ωB97M-V": {"on_each_member's_sign": {"agree": 6, "disagree": 0}, "on_each_pair's_order": {"agree": 10, "disagree": 2, "too_close_to_tell": 3}, "mean_difference": 10.9, "mean_absolute_difference_as_percent_of_the_mean_size": 26.1, "mean_absolute_difference_in_changes_between_members_as_percent_of_their_mean_size": 79.7}}}, {"quantity": "the path's highest free energy above the separate reactants at 25 °C, in kJ/mol", "methods_and_checks": ["Each cluster is a free molecule, whose name gives the bond that breaks after a dash, or as atoms 1 and 2 of its SMILES, and one step's rate isn't a film's etch rate. The functionals' values are def2-TZVPD single points by PySCF 2.15.1, in SMD water unless another continuum is named, on B3LYP-D4's structures, which a learned potential proposed, and with B3LYP-D4's vibrations. Any CCSD(T) is Psi4 1.11's DLPNO, with MP2's correction to the basis limit and ωB97M-V's solvation. The separate reactants are the cluster alone, and the etchant with its waters, each at 1 mol/L but for water, which is pure. Every method's barrier is along the path whose top is the lowest found by ωB97M-V, though it may start from a minimum beside that path, and every method's highest free energy is on that same path, which needn't be the lowest by the other methods. These calculations missed their check against measurements. ωB97M-V's barriers are 13 kJ/mol (17%) off on average for molecules in water, and order 49 of 53 clearly different pairs rightly, but its differences are about as far off as the measured ones are large. Against films' etch rates it's 27 kJ/mol (30%) off for Si, Ge and their compounds, and 44 (54%) too low for metals' oxides. It orders only 24 of 35 clear pairs of films rightly, and wrongly makes nitride faster than silica in dilute HF, and Ge slower than Si in H₂O₂.", "The continuum alone hydrates a small ion too weakly, so with few waters the separate reactants lie too high, by tens of kJ/mol where there are none, and the levels above them are too low. The barrier can still be much higher, with so little water to carry a proton or hydrate the group that leaves.", "Water's own path also runs in such a bath, so a barrier above water's doesn't mean that this etchant slows the step.", {"for": ["Sn(OH)₃–OSn(OH)₃", "Ti(OH)₃–OTi(OH)₃", "Zr(OH)₃–OZr(OH)₃", "Hf(OH)₃–OHf(OH)₃"], "about": "A metal starts with at most four neighbours here, fewer than it has in many solids, and so may react far more easily than its film. Its levels include its uptake of water, which is taken to be fast, so they aren't like for like with a nonmetal's. It can take up only the case's own few waters, which it shares with any second metal, so it may still have too few."}], "members": [{"member": "Si(OH)₃–OSi(OH)₃", "ωB97M-V": 83.0, "PBE0-D3(BJ)": 84.9, "r²SCAN-D4": 84.3, "LC-ωPBE-D3(BJ)": 85.9, "CCSD(T)": 87.4, "ωB97M-V in C-PCM": 73.3}, {"member": "Ge(OH)₃–OGe(OH)₃", "ωB97M-V": 50.5, "PBE0-D3(BJ)": 51.5, "r²SCAN-D4": 49.7, "LC-ωPBE-D3(BJ)": 55.0, "ωB97M-V in C-PCM": 49.1}, {"member": "Sn(OH)₃–OSn(OH)₃", "ωB97M-V": -14.0, "PBE0-D3(BJ)": -8.1, "r²SCAN-D4": -12.8, "LC-ωPBE-D3(BJ)": -10.0, "ωB97M-V in C-PCM": -4.3}, {"member": "Ti(OH)₃–OTi(OH)₃", "ωB97M-V": 22.5, "PBE0-D3(BJ)": 34.5, "r²SCAN-D4": 35.4, "LC-ωPBE-D3(BJ)": 22.8, "ωB97M-V in C-PCM": 27.5}, {"member": "Zr(OH)₃–OZr(OH)₃", "ωB97M-V": -24.2, "PBE0-D3(BJ)": -15.4, "r²SCAN-D4": -17.9, "LC-ωPBE-D3(BJ)": -22.4, "ωB97M-V in C-PCM": -24.7}, {"member": "Hf(OH)₃–OHf(OH)₃", "ωB97M-V": -27.4, "PBE0-D3(BJ)": -18.0, "r²SCAN-D4": -21.7, "LC-ωPBE-D3(BJ)": -25.0, "ωB97M-V in C-PCM": -26.5}], "agreement": {"margin": 4.0, "all methods": {"on_each_member's_sign": {"agree": 6, "disagree": 0}, "on_each_pair's_order": {"agree": 14, "disagree": 0, "too_close_to_tell": 1}}, "PBE0-D3(BJ) against ωB97M-V": {"on_each_member's_sign": {"agree": 6, "disagree": 0}, "on_each_pair's_order": {"agree": 14, "disagree": 0, "too_close_to_tell": 1}, "mean_difference": 6.5, "mean_absolute_difference_as_percent_of_the_mean_size": 17.6, "mean_absolute_difference_in_changes_between_members_as_percent_of_their_mean_size": 9.9}, "r²SCAN-D4 against ωB97M-V": {"on_each_member's_sign": {"agree": 6, "disagree": 0}, "on_each_pair's_order": {"agree": 14, "disagree": 0, "too_close_to_tell": 1}, "mean_difference": 4.43, "mean_absolute_difference_as_percent_of_the_mean_size": 12.7, "mean_absolute_difference_in_changes_between_members_as_percent_of_their_mean_size": 10.9}, "LC-ωPBE-D3(BJ) against ωB97M-V": {"on_each_member's_sign": {"agree": 6, "disagree": 0}, "on_each_pair's_order": {"agree": 14, "disagree": 0, "too_close_to_tell": 1}, "mean_difference": 2.65, "mean_absolute_difference_as_percent_of_the_mean_size": 7.2, "mean_absolute_difference_in_changes_between_members_as_percent_of_their_mean_size": 3.5}, "ωB97M-V in C-PCM against ωB97M-V": {"on_each_member's_sign": {"agree": 6, "disagree": 0}, "on_each_pair's_order": {"agree": 14, "disagree": 0, "too_close_to_tell": 1}, "mean_difference": 0.667, "mean_absolute_difference_as_percent_of_the_mean_size": 12.3, "mean_absolute_difference_in_changes_between_members_as_percent_of_their_mean_size": 14.5}}}]}